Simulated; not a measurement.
{"formula": "Ca4SiI4", "space_group": "C2/m", "property": "orbital make-up of the electronic states", "method": {"name": "r²SCAN+rVV10, with Löwdin's projections of the states", "program": "our DFT code", "known_error": "In our tests on 61 crystals, our DFT code and VASP agreed within 0.05 eV on a centre and 1 point on a share nine times in ten, but another choice of orbitals often changes a share by 10 to 60% of itself, and typically moves a centre by 0.1 eV, or by 0.3 for an early metal's d and 0.7 for a metal's p."}, "notes": ["Our DFT code projects the states on free atoms' orbitals, made orthogonal by Löwdin's method, and our own script averages over energy, so counts and shares are approximate.", "A shell's centre is the mean energy of the middle 80% of its filled states, over all its element's atoms, and its marks are the means around their 10% and 90% points. Its count includes its share of the bonds, so a formally empty shell has one too.", "Energies are from the valence-band top, and states are counted down to −17 eV. A shell may have gaps between its marks, so its centre is a mean and needn't be a level. Weight in a distant band can pull a mark far out, and the centre too.", "The shares of the highest filled and the lowest empty state are means over any states that are degenerate with them. Those within 0.3 eV can differ, since a flatter band nearby can outweigh that state.", "The rest of the states lies in shells that aren't named, such as most elements' outer s, or in no orbital, as between the atoms. Most metals' empty p shells aren't projected on, so their neighbours' counts and shares take in part of that weight.", "The empty d shell of Ca is projected on for the shares, and not for the counts.", "The d shell of Ca is wide enough to take in part of the neighbours' states, so its weight in the filled states can be too high.", "These states are calculated without spin–orbit coupling, which would split I 5p."], "caution": "The crystal's structure or ground state is in some doubt; see the notes after the results.", "structure": {"cell": {"a": 14.935, "b": 4.445, "c": 10.884, "beta": 120.13}, "sites": [["Ca", "4i", 0.1799, 0, 0.2742], ["Ca", "4i", 0.4183, 0, 0.0866], ["Si", "2a", 0, 0, 0], ["I", "4i", 0.1916, 0, 0.7949], ["I", "4i", 0.3919, 0, 0.5833]], "relaxed_in": "r²SCAN+rVV10", "starting_structure": "a guess, made by putting other elements into another crystal's structure, and relaxing or resizing it with learned potentials"}, "values": {"filled_shells": {"Si 3p": {"electrons_per_atom": 4.6, "centre_eV": -0.82, "lower_mark_eV": -1.4, "upper_mark_eV": -0.4}, "I 5p": {"electrons_per_atom": 5.7, "centre_eV": -4.4, "lower_mark_eV": -5.3, "upper_mark_eV": -3.6}}, "shares_within_0.3_eV_of_the_valence_band_top_percent": {"Si 3p": 59, "Ca 3d": 37, "I 5p": 1, "the rest": 3}, "shares_within_0.3_eV_of_the_conduction_band_bottom_percent": {"Ca 3d": 87, "I 5p": 1, "Si 3p": 1, "the rest": 11}, "shares_of_the_highest_filled_state_percent": {"Si 3p": 60, "Ca 3d": 37, "I 5p": 2, "the rest": 1}, "shares_of_the_lowest_empty_state_percent": {"Ca 3d": 87, "I 5p": 1, "the rest": 11}}, "ground_state": {"method": "r²SCAN+rVV10", "program": "our DFT code", "energy_above_hull_meV_per_atom": 0, "magnetic_order": "none"}, "notes_on_the_results": {"notes": ["The remaining notes are on the crystal's structure and ground state.", "At its size, the gap in r²SCAN+rVV10 is typically 20 to 40% too narrow, by our tests, and can be under half the real one."]}, "run_times": {"this_property": ["Our DFT code, r²SCAN+rVV10 single point with density of states, 2 runs (9 atoms, 7×7×7 k-mesh, 14×14×14 k-mesh for the density of states): 66 to 82 s each on 16 vCPUs.", "Of these, the runs added for the analysis of the shells (methods run: r²SCAN+rVV10) used 18 vCPU-minutes.", "Of these, the runs added for the analysis of the band edges (methods run: r²SCAN+rVV10) used 22 vCPU-minutes.", "A calculation may also rest on runs that weren't added for it."]}}